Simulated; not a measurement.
{"series": "Adsorption of SiH2 on α-Al₂O₃(0001)", "what_changes": "how the surface is ended", "about": "These values are gathered from the members' own records, and the series may have further members that aren't given here. A pair of members is compared in the methods that have both. The methods disagree on it if two put it in opposite orders, each by more than any stated margin, and it's otherwise too close to tell if one is within that margin. Signs are counted likewise. A percentage is null where the mean size is within the margin. Agreement between methods doesn't show that they're right.", "quantities": [{"quantity": "adsorption energy, in eV", "methods_and_checks": ["Plane-wave PAW DFT, with one adsorbate in a periodic slab's cell. A learned potential proposed the poses, r²SCAN+rVV10 relaxed the best, and the other functionals took its lowest structure, which they relaxed again on metals and left as it was elsewhere, so another form may be lower in them. Each value is for the lowest structure found in which the adsorbate stays whole, counted from the clean slab and the free adsorbate, and is negative for binding. A member that reacted in every start, or in effect in its lowest structure, is missing. Reactions weren't searched for and no barrier was calculated, so a member with no remark on a lower product may be only metastable too. Members can also differ in their cell, as each one's coverage shows, and unlike surfaces in their slab's thickness and in how fully they're ended."], "members": [{"member": "bare α-Al₂O₃(0001)", "note": "0.7 per nm²; Si bonded to the surface's Al at 2.32 Å; the search also met a lower product of a reaction, at -3.56 eV in r²SCAN+rVV10; its class is unchecked against measurements", "r²SCAN+rVV10": -2.51, "rev-vdW-DF2": -2.27, "RPBE-D3": -2.24, "HSE06-D3": -2.51, "ωB97M-V": -2.24}, {"member": "fluorinated α-Al₂O₃(0001), with 15.3 bridging F per nm²", "note": "0.7 per nm²; no bond to the surface; the search also met a lower product of a reaction, at -0.61 eV in r²SCAN+rVV10; its class is unchecked against measurements", "r²SCAN+rVV10": -0.32, "rev-vdW-DF2": -0.26, "RPBE-D3": -0.26, "HSE06-D3": -0.38, "ωB97M-V": -0.3}, {"member": "hydroxylated α-Al₂O₃(0001), with 15.3 bridging OH per nm²", "note": "0.7 per nm²; Si bonded to the surface's O at 1.87 Å; its class is unchecked against measurements", "r²SCAN+rVV10": -1.99, "rev-vdW-DF2": -1.83, "RPBE-D3": -1.79, "HSE06-D3": -2.06, "ωB97M-V": -1.81}], "agreement": {"margin": 0.05, "all methods": {"on_each_member's_sign": {"agree": 3, "disagree": 0}, "on_each_pair's_order": {"agree": 3, "disagree": 0}}, "rev-vdW-DF2 against r²SCAN+rVV10": {"on_each_member's_sign": {"agree": 3, "disagree": 0}, "on_each_pair's_order": {"agree": 3, "disagree": 0}, "mean_difference": 0.153, "mean_absolute_difference_as_percent_of_the_mean_size": 9.5, "mean_absolute_difference_in_changes_between_members_as_percent_of_their_mean_size": 8.2}, "RPBE-D3 against r²SCAN+rVV10": {"on_each_member's_sign": {"agree": 3, "disagree": 0}, "on_each_pair's_order": {"agree": 3, "disagree": 0}, "mean_difference": 0.177, "mean_absolute_difference_as_percent_of_the_mean_size": 11.0, "mean_absolute_difference_in_changes_between_members_as_percent_of_their_mean_size": 9.6}, "HSE06-D3 against r²SCAN+rVV10": {"on_each_member's_sign": {"agree": 3, "disagree": 0}, "on_each_pair's_order": {"agree": 3, "disagree": 0}, "mean_difference": -0.0433, "mean_absolute_difference_as_percent_of_the_mean_size": 2.7, "mean_absolute_difference_in_changes_between_members_as_percent_of_their_mean_size": 3.2}, "ωB97M-V against r²SCAN+rVV10": {"on_each_member's_sign": {"agree": 3, "disagree": 0}, "on_each_pair's_order": {"agree": 3, "disagree": 0}, "mean_difference": 0.157, "mean_absolute_difference_as_percent_of_the_mean_size": 9.8, "mean_absolute_difference_in_changes_between_members_as_percent_of_their_mean_size": 11.4}}}]}